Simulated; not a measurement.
{"formula": "Gd2Ti4O11", "space_group": "C2/c", "property": "orbital make-up of the electronic states", "method": {"name": "r²SCAN, with Löwdin's projections of the states", "program": "our DFT code", "known_error": "In our tests on 61 crystals, our DFT code and VASP agreed within 0.05 eV on a centre and 1 point on a share nine times in ten, but another choice of orbitals often changes a share by 10 to 60% of itself, and typically moves a centre by 0.1 eV, or by 0.3 for an early metal's d and 0.7 for a metal's p."}, "notes": ["Our DFT code projects the states on free atoms' orbitals, made orthogonal by Löwdin's method, and our own script averages over energy, so counts and shares are approximate.", "A shell's centre is the mean energy of the middle 80% of its filled states, over all its element's atoms, and its marks are the means around their 10% and 90% points. Its count includes its share of the bonds, so a formally empty shell has one too.", "What a shell has below the lowest energy that is counted, as in the 2s bands of N, O and F, is left out, so its count can be short.", "r²SCAN puts Gd's filled 4f states about 3 eV too high, and its empty ones too low.", "Energies are from the valence-band top, and states are counted down to −12 eV. A shell may have gaps between its marks, so its centre is a mean and needn't be a level. Weight in a distant band can pull a mark far out, and the centre too.", "The shares of the highest filled and the lowest empty state are means over any states that are degenerate with them. Those within 0.3 eV can differ, since a flatter band nearby can outweigh that state.", "The rest of the states lies in shells that aren't named, such as most elements' outer s, or in no orbital, as between the atoms. Most metals' empty p shells aren't projected on, so their neighbours' counts and shares take in part of that weight.", "The d shell of Gd is wide enough to take in part of the neighbours' states, so its weight in the filled states can be too high.", "These states are calculated without spin–orbit coupling, which would split Gd 4f.", "The remaining notes are on the crystal's structure and ground state.", "In a wide-gap oxide of Ti, V, Nb, Ta, Mo or W, the gap in r²SCAN is typically 0 to 15% below the measured edge of absorption, by our tests.", "r²SCAN can choose the wrong magnetic order, or give one to a crystal that really has none."], "caution": "The crystal's structure or ground state is in some doubt; see the notes after the results.", "structure": {"cell": {"a": 13.386, "b": 5.061, "c": 12.589, "beta": 108.85}, "sites": [["Gd", "8f", 0.1976, 0.0071, 0.0939], ["Ti", "8f", 0.0306, 0.4474, 0.9027], ["Ti", "8f", 0.1123, 0.0592, 0.3096], ["O", "4e", 0, 0.3472, 0.25], ["O", "8f", 0.0462, 0.1395, 0.6671], ["O", "8f", 0.0688, 0.347, 0.0564], ["O", "8f", 0.1401, 0.2748, 0.4416], ["O", "8f", 0.1607, 0.2325, 0.9025], ["O", "8f", 0.2212, 0.1764, 0.2757]], "relaxed_in": "r²SCAN", "starting_structure": "a guess, made by putting other elements into another crystal's structure, and relaxing or resizing it with learned potentials"}, "values": {"filled_shells": {"Gd 5d": {"electrons_per_atom": 1.1, "centre_eV": -2.53, "lower_mark_eV": -3.8, "upper_mark_eV": -0.8}, "Gd 4f": {"electrons_per_atom": 7.1, "centre_eV": -2.06, "lower_mark_eV": -2.5, "upper_mark_eV": -1.4}, "Ti 3d": {"electrons_per_atom": 2.0, "centre_eV": -2.77, "lower_mark_eV": -3.9, "upper_mark_eV": -1.0}, "O 2p": {"electrons_per_atom": 4.9, "centre_eV": -1.94, "lower_mark_eV": -3.7, "upper_mark_eV": -0.4}}, "shares_within_0.3_eV_of_the_valence_band_top_percent": {"O 2p": 92, "Ti 3d": 3, "Gd 4f": 2, "Gd 5d": 1, "the rest": 2}, "shares_within_0.3_eV_of_the_conduction_band_bottom_percent": {"Ti 3d": 86, "O 2p": 9, "Gd 5d": 2, "Gd 4f": 1, "the rest": 2}, "shares_of_the_highest_filled_state_percent": {"O 2p": 95, "Gd 4f": 2, "Ti 3d": 1, "Gd 5d": 1, "the rest": 2}, "shares_of_the_lowest_empty_state_percent": {"Ti 3d": 87, "O 2p": 9, "Gd 5d": 1, "Gd 4f": 1, "the rest": 2}}, "ground_state": {"method": "r²SCAN", "program": "our DFT code", "energy_above_hull_meV_per_atom": 0, "magnetic_order": "antiferromagnetic", "kind_of_order_is_decided_in_this_method": false}, "notes_on_the_results": {"notes": ["The remaining notes are on the crystal's structure and ground state.", "The magnetic order is undecided, since the lowest states are too close to rank with confidence."]}, "run_times": {"this_property": ["Our DFT code, r²SCAN single point with density of states (34 atoms, 6×6×6 k-mesh, 12×12×12 k-mesh for the density of states, spin-polarised): 20 min on 16 vCPUs (AMD EPYC)."]}}